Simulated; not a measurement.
{"material": "amorphous Mg₃₈Si₃₅Sc₂₇ oxide", "family": "silicate, aluminate and oxynitride glasses", "design": {"Al": 0, "Mg": 38, "Sr": 0, "La": 0, "Y": 0, "Sc": 27, "Ta": 0, "Ti": 0, "nitrogen": 0}, "nominal_atomic_percent": {"Mg": 15.29, "Si": 14.09, "Sc": 10.87, "O": 59.76}, "method": "One small cell of this glass, which a learned potential quenched from the melt. r²SCAN in the DFT code relaxed the atoms without spin, in a cell whose volume the potential had set, and HSE06 was run on the result. A gap lies between a cell's highest filled and lowest empty levels at Γ, so tail and defect states count. The formation energy is from the elements' crystals and O₂ and N₂ molecules, with no correction. The quench is many orders of magnitude faster than any real melt's, and the glass has no hydrogen or pores, so a deposited film may be denser or lighter. This composition may crystallise or unmix when it is really melted.", "check_against_measurements": "None of these values has been checked against measurements.", "atoms_in_the_cell": {"Mg": 12, "O": 46, "Sc": 8, "Si": 11}, "shows_crystalline_order": false, "formation_energy_ev_per_atom": -3.131, "r2scan_gap_ev": 4.337, "hse06_gap_ev": 5.522, "relaxation": {"converged": true, "steps": 6, "energy_change_ev": -0.083, "largest_force_left_ev_per_angstrom": 0.05}, "structure_from_the_learned_potential": {"cubic_cell_side_angstrom": 9.81, "positions_angstrom": {"Mg": [[8.996, 1.575, 2.459], [6.126, 3.968, 3.34], [1.222, 2.97, 9.795], [1.18, 3.613, 2.605], [8.016, 7.745, 7.955], [8.627, 7.192, 1.315], [5.384, 7.311, 0.495], [6.605, 1.97, 7.357], [2.908, 5.181, 8.668], [1.389, 8.271, 8.046], [1.859, 5.527, 5.585], [7.55, 6.541, 4.635]], "O": [[6.93, 8.267, 1.486], [8.192, 9.781, 3.56], [4.958, 3.114, 1.68], [5.825, 0.623, 2.721], [1.025, 4.483, 8.492], [0.903, 6.605, 6.956], [8.417, 5.747, 7.968], [2.841, 2.467, 8.617], [6.137, 7.992, 3.875], [4.943, 3.331, 4.83], [2.847, 9.798, 8.118], [9.387, 8.53, 9.204], [7.429, 3.001, 2.157], [7.694, 7.993, 6.043], [4.721, 5.294, 0.02], [6.014, 0.48, 5.869], [0.613, 9.685, 6.236], [2.496, 7.124, 9.256], [3.775, 7.58, 1.724], [9.708, 2.735, 3.957], [1.698, 9.091, 1.193], [5.307, 1.298, 8.752], [1.875, 7.491, 4.069], [3.06, 0.327, 3.284], [0.039, 4.328, 6.114], [1.343, 5.131, 3.76], [0.325, 1.37, 8.796], [8.177, 0.845, 0.709], [7.709, 4.53, 4.536], [4.722, 5.364, 2.71], [1.067, 6.732, 1.617], [3.702, 0.823, 0.757], [6.084, 7.27, 8.354], [7.873, 0.291, 7.871], [7.263, 3.294, 9.443], [2.959, 1.337, 5.668], [2.597, 4.275, 1.164], [1.355, 1.763, 1.8], [5.423, 5.971, 5.319], [5.85, 3.991, 7.182], [3.905, 8.339, 5.425], [9.045, 6.877, 3.321], [8.171, 2.258, 5.999], [3.407, 4.896, 6.584], [7.578, 5.512, 0.856], [9.625, 3.755, 1.133]], "Sc": [[1.652, 1.477, 7.158], [6.558, 5.127, 8.686], [4.661, 1.279, 4.578], [8.336, 0.152, 5.718], [5.662, 8.283, 6.374], [4.319, 7.091, 3.75], [6.161, 1.703, 0.898], [2.225, 9.305, 4.976]], "Si": [[4.18, 4.499, 1.402], [8.909, 0.344, 9.148], [3.709, 1.115, 8.941], [8.051, 3.934, 0.947], [0.811, 6.566, 3.244], [6.815, 9.136, 2.889], [2.329, 7.599, 0.97], [4.892, 4.537, 5.973], [2.461, 0.588, 1.805], [0.073, 5.284, 7.491], [8.811, 3.467, 5.096]]}}, "structure_relaxed_by_dft": {"cubic_cell_side_angstrom": 9.81, "positions_angstrom": {"Mg": [[8.981, 1.598, 2.438], [6.128, 3.983, 3.348], [1.206, 2.958, 9.785], [1.178, 3.607, 2.601], [8.007, 7.756, 7.954], [8.659, 7.197, 1.319], [5.418, 7.317, 0.487], [6.633, 1.976, 7.382], [2.89, 5.156, 8.709], [1.363, 8.279, 8.039], [1.834, 5.445, 5.6], [7.547, 6.543, 4.654]], "O": [[6.955, 8.268, 1.502], [8.198, 9.771, 3.579], [4.937, 3.122, 1.679], [5.843, 0.631, 2.733], [1.01, 4.49, 8.508], [0.893, 6.591, 6.933], [8.403, 5.754, 7.937], [2.851, 2.477, 8.615], [6.127, 8.011, 3.89], [4.943, 3.32, 4.831], [2.852, 0.008, 8.132], [9.372, 8.534, 9.207], [7.42, 3.012, 2.167], [7.679, 8.01, 6.043], [4.734, 5.297, 0.02], [5.982, 0.469, 5.871], [0.637, 9.663, 6.267], [2.47, 7.127, 9.238], [3.785, 7.562, 1.69], [9.704, 2.72, 3.952], [1.72, 9.091, 1.199], [5.316, 1.314, 8.769], [1.92, 7.513, 3.988], [3.079, 0.337, 3.282], [0.056, 4.292, 6.125], [1.333, 5.134, 3.758], [0.321, 1.356, 8.779], [8.173, 0.854, 0.708], [7.723, 4.534, 4.544], [4.713, 5.359, 2.721], [1.061, 6.724, 1.597], [3.724, 0.834, 0.767], [6.093, 7.283, 8.359], [7.863, 0.281, 7.87], [7.257, 3.313, 9.445], [2.95, 1.298, 5.662], [2.603, 4.301, 1.141], [1.379, 1.766, 1.788], [5.435, 5.962, 5.327], [5.855, 3.984, 7.183], [3.886, 8.315, 5.427], [9.064, 6.888, 3.332], [8.147, 2.251, 5.987], [3.405, 4.86, 6.589], [7.605, 5.521, 0.859], [9.615, 3.715, 1.14]], "Sc": [[1.661, 1.478, 7.175], [6.551, 5.145, 8.668], [4.647, 1.283, 4.579], [8.337, 0.151, 5.723], [5.654, 8.292, 6.356], [4.284, 7.115, 3.732], [6.133, 1.723, 0.924], [2.216, 9.309, 4.969]], "Si": [[4.179, 4.516, 1.398], [8.897, 0.352, 9.148], [3.718, 1.135, 8.958], [8.049, 3.939, 0.953], [0.83, 6.572, 3.227], [6.826, 9.139, 2.895], [2.327, 7.595, 0.956], [4.893, 4.531, 5.979], [2.479, 0.589, 1.805], [0.066, 5.283, 7.491], [8.81, 3.454, 5.093]]}}, "run_times": ["a learned potential's quench at 7 K/ps in LAMMPS, 4 melts to a run, 4 runs (398 to 400 atoms): 3,752 to 4,596 s each on 4 vCPUs (AMD EPYC).", "a learned potential's quench of 6 small cells in LAMMPS (77 atoms): 221 s on 4 vCPUs (AMD EPYC).", "r²SCAN relaxation, 6 runs (77 to 82 atoms): 38 to 66 s each on 16 vCPUs (Intel Xeon).", "r²SCAN single point, 6 runs (77 to 82 atoms): 7 to 13 s each on 16 vCPUs (Intel Xeon).", "HSE06 single point, 6 runs (77 to 82 atoms): 18 to 30 s each on 16 vCPUs (Intel Xeon)."]}